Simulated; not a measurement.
{"material": "Pnma GeS(001) on Fd-3m Ge(111)", "family": "junctions of semiconductors and insulators", "design": {"substrate": "Ge", "film": "GeS", "fit": 1}, "method": "One abrupt interface between two stoichiometric slabs in vacuum, at 0 K, with the film strained to the substrate. Indices are on the axes of each space group's standard setting. Each crystal was relaxed beforehand in r²SCAN+rVV10 in VASP. The learned potential PET-MAD ranked its faces and endings, and with D3 chose the arrangement, and but for magnetic metals and some other magnets set the film's thinning and inner displacements and each slab's far face, which DFT holds as they are. r²SCAN+rVV10 in our DFT code (PAW, 480 eV, dipole correction) relaxed up to 6 Å on each side of the interface, and the same atoms of each slab alone, for up to three pairs of endings. The values are those of the pair with the highest work of separation less the cost of its two cuts, which is the potential's less what the bare slabs gain in DFT. Band edges are those of the unstrained bulk crystals in HSE06, plus any spin–orbit shift from r²SCAN in VASP, lined up by the atoms' potentials in each slab's middle, and followed to the interface along any field there.", "check_against_measurements": {"summary": "The valence offsets were compared with published measurements on 103 pairs, whatever face was measured, and the conduction offsets on 40, many of them derived from measured gaps. They were 0.91 and 0.93 eV off (root mean square). Half of the valence offsets were within 0.38 eV, but 19 missed by over 1 eV, and the worst by 3.9 eV. Sorted afterwards, those with a face that is said to be made neutral by a partly filled plane, or with a warning of a field, did no better than predicting no change, and those with a gap of over 6 eV were about 1.2 eV off. The work and the dipole are unchecked. About a fifth of the library was added after this comparison: most of its magnets, ordered alloys and semimetals, every crystal of over 24 atoms, and those with Pr, Nd or a noble gas.", "properties": {"valence offset": {"bar": "missed, with a mean error in a change of 0.92 eV, against a bar of 0.35 and 1.76 for predicting no change", "least_change_taken_as_resolved": "0.95 eV"}, "conduction offset": {"bar": "missed, with a mean error in a change of 0.70 eV, against a bar of 0.35 and 1.42 for predicting no change", "least_change_taken_as_resolved": "0.95 eV"}}}, "known_limit": "Our DFT code often warns that a k-mesh, which is shifted off Γ, lacks the crystal's symmetry. For 107 bulk crystals with that warning, the HSE06 gaps were within 0.1 eV of VASP's. Its effect on the slabs is untested.", "warnings": ["Nothing tests how far the two crystals would react in time, or whether this interface could be grown. Other faces, endings or oxygen contents can give very different values."], "caution": "Some of these results are doubtful; see the notes after them.", "substrate": {"formula": "Ge", "space_group": "Fd-3m", "lattice_lengths_A": [5.658, 5.658, 5.658], "face": "(111)", "cells_in_the_ending": 1, "outer_planes_before_relaxing": "Ge, Ge at 0.8 Å", "hse06_gap_eV": 0.67, "r2scan_rvv10_gap_without_spin_orbit_coupling_eV": 0.44, "spin_orbit_coupling_included": true, "bare_ionisation_energy_eV": 4.67, "bare_electron_affinity_eV": 4.0}, "film": {"formula": "GeS", "space_group": "Pnma", "lattice_lengths_A": [10.519, 3.602, 4.409], "face": "(001)", "cells_in_the_ending": 1, "outer_planes_before_relaxing": "Ge, S₂ at 1.6 Å, Ge at 2.2 Å", "on_the_relaxed_bare_face": "each element's outermost atom lies at a depth of 0.0 Å for Ge and 1.3 Å for S", "note": "The lattice lengths are the unstrained crystal's, and the bare levels the strained film's.", "hse06_gap_eV": 1.69, "r2scan_rvv10_gap_without_spin_orbit_coupling_eV": 1.3, "spin_orbit_coupling_included": true, "bare_ionisation_energy_eV": 5.14, "bare_electron_affinity_eV": 3.45}, "fit": "2 cells of GeS(001) on 5 of Ge(111), with [010] along [1-21], in 69.3 Å² and 155 atoms; the film is strained by −3.8% and −4.9% in the plane and +4.3% along its normal", "values": {"valence_offset_eV": -1.03, "conduction_offset_eV": -0.02, "work_of_separation_J_per_m2": 0.75, "shortest_distance_across_A": 2.47, "interface_dipole_eV": -0.57, "alignment": "between types I and II, as the two conduction edges are nearly level"}, "standard_errors": {}, "definitions": {"valence_offset_eV": "The film's valence edge less the substrate's.", "conduction_offset_eV": "The film's conduction edge less the substrate's.", "work_of_separation_J_per_m2": "The energy to part the interface into two relaxed slabs, with the film still strained.", "shortest_distance_across_A": "The shortest distance between an atom of the substrate and one of the film.", "interface_dipole_eV": "How far joining raises the film's levels against the substrate's, from where a common vacuum level puts them."}, "search": ["the learned potential PET-MAD, with D3's dispersion, relaxed 32 placings, and has a work of separation of 0.71 J/m² for this one", "Ge ends, before relaxing and in one cell of its face, in Ge, Ge at 0.8 Å", "GeS ends, before relaxing and in one cell of its face, in Ge, S₂ at 1.6 Å, Ge at 2.2 Å", "the far face of Ge, away from the interface, is capped with hydrogen, which the count of atoms includes"], "other_endings": [], "bonding": "shortest distance across 2.47 Å (Ge–Ge, the film's atom first); contacts within 1.17 times their covalent radii and 0.7 Å of both atoms' shortest: Ge–Ge 4.3 per nm² at 2.47–2.64 Å", "structure": {"cell_A": [[0.0, 6.93, 0.0], [-10.002, -3.465, 0.0], [0.0, 0.0, 60.48]], "symbols": "Ge Ge Ge Ge Ge Ge Ge Ge Ge Ge Ge Ge Ge Ge H Ge Ge Ge Ge Ge Ge Ge Ge Ge Ge Ge Ge Ge Ge H Ge Ge Ge Ge Ge Ge Ge Ge Ge Ge Ge Ge Ge Ge H Ge Ge Ge Ge Ge Ge Ge Ge Ge Ge Ge Ge Ge Ge H Ge Ge Ge Ge Ge Ge Ge Ge Ge Ge Ge Ge Ge Ge H Ge S S Ge Ge S S Ge Ge S S Ge Ge S S Ge Ge S S Ge Ge S S Ge Ge S S Ge Ge S S Ge Ge S S Ge Ge S S Ge Ge S S Ge Ge S S Ge Ge S S Ge Ge S S Ge Ge S S Ge Ge S S Ge Ge S S Ge Ge S S Ge Ge S S Ge Ge S S Ge", "substrate_atoms": 75, "positions_from_the_learned_potential_A": [[-5.99, 1.16, 8.2], [-7.99, 2.31, 8.98], [-7.99, 2.31, 11.42], [-7.99, 0.0, 12.25], [-8.0, -0.0, 14.7], [-6.0, 1.15, 15.51], [-6.0, 1.15, 17.96], [-8.0, 2.31, 18.78], [-8.0, 2.31, 21.23], [-8.0, -0.0, 22.05], [-8.05, -0.02, 24.52], [-6.04, 1.13, 25.26], [-6.06, 1.13, 27.71], [-8.01, 2.31, 28.65], [-5.99, 1.16, 6.66], [-1.99, 1.16, 8.2], [-3.99, 2.31, 8.98], [-3.99, 2.31, 11.42], [-3.99, 0.0, 12.25], [-4.0, -0.0, 14.7], [-2.0, 1.15, 15.51], [-2.0, 1.15, 17.96], [-4.0, 2.31, 18.78], [-4.0, 2.31, 21.23], [-4.0, -0.0, 22.05], [-3.99, 0.03, 24.48], [-1.98, 1.17, 25.35], [-1.88, 1.24, 27.83], [-4.05, 2.36, 28.29], [-1.99, 1.16, 6.66], [-3.99, 4.62, 8.2], [-5.99, -1.15, 8.98], [-5.99, -1.15, 11.42], [-5.99, 3.47, 12.25], [-6.0, 3.46, 14.7], [-4.0, 4.62, 15.51], [-4.0, 4.62, 17.96], [-6.0, -1.15, 18.78], [-6.0, -1.15, 21.23], [-6.0, 3.46, 22.05], [-6.07, 3.46, 24.49], [-4.01, 4.59, 25.07], [-4.0, 4.66, 27.44], [-5.84, -1.16, 28.6], [-3.99, 4.62, 6.66], [-7.99, -2.31, 8.2], [-9.99, -1.15, 8.98], [-9.99, -1.15, 11.42], [-10.0, 3.47, 12.25], [0.0, 0.0, 14.7], [-8.0, -2.31, 15.51], [-8.0, -2.31, 17.96], [-10.0, -1.15, 18.78], [-10.0, -1.15, 21.23], [0.0, 0.0, 22.05], [-9.98, 3.46, 24.55], [-8.01, -2.29, 25.47], [-8.09, -2.23, 28.03], [-0.07, 2.3, 29.22], [-7.99, -2.31, 6.66], [-9.99, 1.16, 8.2], [-1.99, 5.78, 8.98], [-1.99, 5.78, 11.42], [-1.99, 3.47, 12.25], [-2.0, 3.46, 14.7], [-0.0, 4.62, 15.51], [-0.0, 4.62, 17.96], [-2.0, 5.77, 18.78], [-2.0, 5.77, 21.23], [-2.0, 3.46, 22.05], [-1.94, 3.46, 24.48], [-0.01, 4.63, 25.46], [-0.02, 4.49, 28.01], [-2.1, 5.81, 28.5], [-9.99, 1.16, 6.66], [-9.66, 2.53, 53.82], [-8.65, -2.67, 52.53], [-1.69, 2.52, 52.47], [-6.21, 4.25, 51.94], [-1.22, 4.25, 50.88], [-6.6, 2.52, 50.34], [-3.58, 4.25, 50.18], [-8.95, 2.52, 49.63], [-3.92, 2.52, 48.58], [-8.59, -2.68, 48.02], [-1.59, 2.52, 47.86], [-6.25, 4.24, 47.28], [-1.25, 4.24, 46.25], [-6.59, 2.51, 45.67], [-3.59, 4.25, 45.56], [-8.93, 2.52, 44.98], [-3.93, 2.52, 43.95], [-8.59, -2.67, 43.37], [-1.59, 2.52, 43.26], [-6.25, 4.24, 42.68], [-1.25, 4.24, 41.65], [-6.59, 2.51, 41.07], [-3.59, 4.25, 40.96], [-8.93, 2.52, 40.39], [-3.93, 2.52, 39.35], [-8.59, -2.67, 38.77], [-1.59, 2.52, 38.66], [-6.25, 4.24, 38.09], [-1.25, 4.24, 37.05], [-6.6, 2.51, 36.47], [-3.58, 4.25, 36.34], [-8.97, 2.52, 35.87], [-3.91, 2.51, 34.72], [-8.61, -2.73, 34.2], [-1.48, 2.51, 34.06], [-6.24, 4.33, 33.26], [-0.76, 4.26, 32.62], [-6.67, 2.53, 31.57], [-3.57, 4.26, 31.8], [-4.5, 2.51, 30.71], [-9.66, -0.94, 53.82], [-8.65, 0.79, 52.53], [-1.69, 5.99, 52.47], [-6.21, 0.79, 51.94], [-1.22, 0.79, 50.88], [-6.6, -0.95, 50.34], [-3.58, 0.79, 50.18], [-8.95, -0.95, 49.63], [-3.92, -0.95, 48.58], [-8.59, 0.79, 48.02], [-1.59, 5.98, 47.86], [-6.25, 0.78, 47.28], [-1.25, 0.78, 46.25], [-6.59, -0.95, 45.67], [-3.59, 0.79, 45.56], [-8.93, -0.94, 44.98], [-3.93, -0.94, 43.95], [-8.59, 0.79, 43.37], [-1.59, 5.98, 43.26], [-6.25, 0.78, 42.68], [-1.25, 0.78, 41.65], [-6.59, -0.95, 41.07], [-3.59, 0.79, 40.96], [-8.93, -0.94, 40.39], [-3.93, -0.94, 39.35], [-8.59, 0.79, 38.77], [-1.59, 5.98, 38.66], [-6.25, 0.78, 38.09], [-1.25, 0.78, 37.05], [-6.61, -0.95, 36.46], [-3.58, 0.78, 36.33], [-8.98, -0.95, 35.8], [-3.93, -0.96, 34.73], [-8.62, 0.84, 34.21], [-1.55, 5.98, 34.1], [-6.26, 0.75, 33.28], [-0.77, 0.77, 32.62], [-6.91, -0.92, 31.87], [-3.55, 0.75, 31.8], [-3.87, -0.96, 30.28]], "relaxed_positions_A": [[-5.99, 1.16, 8.2], [-7.99, 2.31, 8.98], [-7.99, 2.31, 11.42], [-7.99, 0.0, 12.25], [-8.0, 0.0, 14.7], [-6.0, 1.15, 15.51], [-6.0, 1.15, 17.96], [-8.0, 2.31, 18.78], [-8.0, 2.31, 21.23], [-8.0, 0.0, 22.05], [-8.04, -0.02, 24.53], [-6.02, 1.14, 25.26], [-6.08, 1.17, 27.72], [-8.0, 2.3, 28.73], [-5.99, 1.16, 6.66], [-1.99, 1.16, 8.2], [-3.99, 2.31, 8.98], [-3.99, 2.31, 11.42], [-3.99, 0.0, 12.25], [-4.0, 0.0, 14.7], [-2.0, 1.15, 15.51], [-2.0, 1.15, 17.96], [-4.0, 2.31, 18.78], [-4.0, 2.31, 21.23], [-4.0, 0.0, 22.05], [-3.98, 0.03, 24.48], [-1.97, 1.17, 25.34], [-1.85, 1.22, 27.81], [-4.01, 2.34, 28.27], [-1.99, 1.16, 6.66], [-3.99, 4.62, 8.2], [-5.99, -1.15, 8.98], [-5.99, -1.15, 11.42], [-5.99, 3.47, 12.25], [-6.0, 3.46, 14.7], [-4.0, 4.62, 15.51], [-4.0, 4.62, 17.96], [-6.0, -1.15, 18.78], [-6.0, -1.15, 21.23], [-6.0, 3.46, 22.05], [-6.07, 3.46, 24.49], [-4.0, 4.6, 25.07], [-3.96, 4.64, 27.45], [-5.83, -1.15, 28.52], [-3.99, 4.62, 6.66], [-7.99, -2.31, 8.2], [-9.99, -1.15, 8.98], [-9.99, -1.15, 11.42], [-10.0, 3.47, 12.25], [0.0, 0.0, 14.7], [-8.0, -2.31, 15.51], [-8.0, -2.31, 17.96], [-10.0, -1.15, 18.78], [-10.0, -1.15, 21.23], [0.0, 0.0, 22.05], [-9.97, 3.46, 24.55], [-7.99, -2.29, 25.49], [-8.07, -2.26, 28.05], [-0.04, 2.3, 29.18], [-7.99, -2.31, 6.66], [-9.99, 1.16, 8.2], [-1.99, 5.78, 8.98], [-1.99, 5.78, 11.42], [-1.99, 3.47, 12.25], [-2.0, 3.46, 14.7], [0.0, 4.62, 15.51], [0.0, 4.62, 17.96], [-2.0, 5.77, 18.78], [-2.0, 5.77, 21.23], [-2.0, 3.46, 22.05], [-1.94, 3.45, 24.48], [0.0, 4.63, 25.44], [0.03, 4.49, 27.97], [-2.04, 5.79, 28.45], [-9.99, 1.16, 6.66], [-9.65, 2.54, 53.76], [-8.65, -2.66, 52.47], [-1.69, 2.53, 52.41], [-6.21, 4.26, 51.88], [-1.22, 4.26, 50.82], [-6.59, 2.53, 50.29], [-3.57, 4.26, 50.12], [-8.95, 2.53, 49.57], [-3.92, 2.53, 48.52], [-8.58, -2.67, 47.96], [-1.59, 2.53, 47.8], [-6.25, 4.25, 47.23], [-1.24, 4.25, 46.19], [-6.58, 2.52, 45.61], [-3.59, 4.26, 45.5], [-8.93, 2.53, 44.93], [-3.93, 2.53, 43.89], [-8.59, -2.66, 43.31], [-1.59, 2.53, 43.21], [-6.25, 4.25, 42.63], [-1.24, 4.25, 41.59], [-6.58, 2.52, 41.01], [-3.59, 4.26, 40.9], [-8.93, 2.53, 40.33], [-3.93, 2.53, 39.29], [-8.59, -2.66, 38.72], [-1.59, 2.53, 38.61], [-6.25, 4.25, 38.03], [-1.24, 4.25, 36.99], [-6.59, 2.52, 36.41], [-3.59, 4.25, 36.29], [-8.93, 2.53, 35.73], [-3.93, 2.52, 34.67], [-8.57, -2.73, 34.07], [-1.5, 2.52, 33.98], [-6.24, 4.34, 33.2], [-0.91, 4.27, 32.49], [-6.58, 2.53, 31.52], [-3.53, 4.29, 31.8], [-4.4, 2.51, 30.7], [-9.65, -0.93, 53.76], [-8.65, 0.8, 52.47], [-1.69, 6.0, 52.41], [-6.21, 0.79, 51.88], [-1.22, 0.8, 50.82], [-6.59, -0.94, 50.29], [-3.57, 0.8, 50.12], [-8.95, -0.94, 49.57], [-3.92, -0.94, 48.52], [-8.58, 0.79, 47.96], [-1.59, 5.99, 47.8], [-6.25, 0.79, 47.23], [-1.24, 0.79, 46.19], [-6.58, -0.94, 45.61], [-3.59, 0.8, 45.5], [-8.93, -0.93, 44.93], [-3.93, -0.93, 43.89], [-8.59, 0.8, 43.31], [-1.59, 5.99, 43.21], [-6.25, 0.79, 42.63], [-1.24, 0.79, 41.59], [-6.58, -0.94, 41.01], [-3.59, 0.8, 40.9], [-8.93, -0.93, 40.33], [-3.93, -0.93, 39.29], [-8.59, 0.8, 38.72], [-1.59, 5.99, 38.61], [-6.25, 0.79, 38.03], [-1.24, 0.79, 36.99], [-6.59, -0.94, 36.4], [-3.59, 0.8, 36.29], [-8.92, -0.94, 35.63], [-3.96, -0.95, 34.7], [-8.58, 0.85, 34.07], [-1.56, 5.98, 34.05], [-6.25, 0.72, 33.2], [-0.94, 0.77, 32.47], [-6.91, -0.94, 31.76], [-3.52, 0.74, 31.83], [-3.82, -0.96, 30.21]], "largest_force_eV_per_A": 0.063}, "notes_on_the_results": {"warnings": ["Alone, the slab of Ge has states deep in its gap, as a face that isn't fully reconstructed does. Its bare levels, the dipole and the work may therefore be far from a real surface's, and so may the line-up where the crystals hardly bond.", "The joined cell has next to no gap in r²SCAN, so the offsets depend on how the states there are filled."]}, "run_times": ["structure search with the learned potential PET-MAD and D3 (155 atoms): 287 s on 16 vCPUs (AMD EPYC).", "r²SCAN+rVV10 potentials and edges of a bulk crystal in our DFT code, 2 runs (2 to 8 atoms): 3 to 6 s each on 16 vCPUs (AMD EPYC, Intel Xeon).", "HSE06 band edges of a bulk crystal in our DFT code, 2 runs (2 to 8 atoms): 4 to 6 s each on 16 vCPUs (AMD EPYC).", "r²SCAN+rVV10 relaxation of a slab in our DFT code, 3 runs (75 to 155 atoms): 125 to 793 s each on 16 vCPUs (AMD EPYC, Intel Xeon).", "r²SCAN+rVV10 single point of a slab in our DFT code, 3 runs (75 to 155 atoms): 47 to 181 s each on 16 vCPUs (AMD EPYC)."]}